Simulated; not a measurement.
{"title": "O dissolved in Re, between its sites and at its vacancies", "series": ["Light impurities in Re, at vacancies", "Light impurities in Re, between the sites", "O in elemental metals, at vacancies", "O in elemental metals, between the sites"], "method": "Plane-wave PAW DFT in VASP 6.6.1, in a neutral periodic cell of the ideal crystal, of fixed size, with no spin–orbit coupling. The supercells have no spin, though PBEsol tested the guest's main structures for a moment. The learned potentials PET-OMat-S 1.0 and PET-MAD-S 1.6 proposed structures and shaped the optimiser's steps, and give none of the values. r²SCAN relaxed them with quicker settings: a coarse 2×2×2 k-mesh, a smearing of 0.2 eV, a cutoff of 400 eV, and softer PAW datasets, some with fewer semicore shells. Those also gave the guest's force constants, by central differences with the host held still. Its final energies are single points at 500 eV, with the recommended or harder datasets, on a 5×5×5 mesh in the coarse mesh's density (Harris's energy), extrapolated from a smearing of 0.1 eV to none. For those each structure was given any symmetry that it had within 0.1 Å, and stretched to those datasets' lattice, which was relaxed at 800 eV. r²SCAN+rVV10, PBEsol and RPBE gave single points at those structures on the coarse mesh, stretched to each one's own lattice (for r²SCAN+rVV10 only to first order, by the pressure), and take r²SCAN's correction for the mesh and its force constants. Each relaxed its own gases and elements.", "search": "Each potential relaxed the guest from starts all over the crystal and within 2.8 Å of each vacancy, and shook the lowest forms. r²SCAN screened the unlike low ones by single points, and relaxed the likeliest. A lower form can be missed, and the guest meets no other defect or guest. Twenty random cases were searched again, harder and from another seed but with the same potentials. They gave no lower interstitial, and one trap that was 0.04 eV lower. ", "definitions": "A solution energy is that of putting one guest atom in the crystal, in the lowest form found, and is positive where that costs energy. It's static unless it has the zero-point energies, of the guest and the gas alone. At a vacancy the guest may take the empty site or lie beside it, and the removed atom joins the host. A binding energy is that gained when an interstitial guest meets a vacancy that is already there. A solubility is the guests per host atom in equilibrium with 1 bar of each named gas, for an ideal gas and guests that don't meet. Above about −2 it only says how far the guest's activity must fall for the solution to be dilute, and any compound that the guest forms with the host would cap it. Values at a temperature count the guest's own harmonic vibrations and its equivalent places, but not the host's vibrations, expansion, melting or changes of phase, which can be worth a decade or two. A relaxation volume is the defect's swelling of the crystal at a fixed shape: the rise in the cell's pressure times its volume, over the bulk modulus for an even scaling of the perfect crystal. A free crystal's can differ much where the crystal is anisotropic or its atoms shift under pressure, and a small one even in sign. The strain energy is roughly what the even swelling would release, and hasn't been taken off.", "known_errors": "The main method was set against measurements of B, C, N or O in metals, few of which are the metals of chips: 4 heats of solution were off by 35% on average (0.32 eV, at worst 0.76, and 1 too high), and their changes between hosts by 29%, with the right sign in 3 of the 3 large ones; 3 heats of solution under −2 eV were off by 3% on average (0.18 eV, at worst 0.25, and 2 too high), and their changes between hosts by 15%, with the right sign in 2 of the 2 large ones; 3 solubilities were off by 1.6 decades on average (at worst 1.6, and 1 too high). That missed our marks for the heats of solution. Any other quantity here is unchecked. In tests, a still finer mesh moved solution and binding energies by up to 0.07 eV (6%) in eight cases, harder datasets at 600 eV by up to 0.04 eV (1%) in six, and a self-consistent density moved five solution energies by up to 0.03 eV (1%). Seventeen metals' vacancies were within 3% of a second program's. The fine mesh's own correction can be 0.6 eV (20 to 60%), so the other methods, which borrow it, aren't wholly independent. The cell's size wasn't tested. Relaxation volumes come from the coarse mesh, and were up to 12% off for five interstitials, and probably about 20% for copper's vacancy, though one doubtful test gave 50%.", "host": {"name": "Re", "structure": "hexagonal close-packed", "space_group": "P6_3/mmc (194)", "r²SCAN lattice constants, Å": [2.765, 2.765, 4.474], "r²SCAN bulk modulus, under a uniform stretch with no relaxation, GPa": 389, "supercell": "96 sites, about 11 Å or more from their images"}, "forms": {"as an interstitial": {"solution energy, eV": {"from O₂ gas": {"static": {"r²SCAN": 0.02, "r²SCAN+rVV10": -0.04, "PBEsol": 0.09, "RPBE": 0.58}, "with zero-point energies": {"r²SCAN": 0.1, "r²SCAN+rVV10": 0.04, "PBEsol": 0.17, "RPBE": 0.66}}, "from H₂O, leaving H₂": {"static": {"r²SCAN": 2.51, "r²SCAN+rVV10": 2.45, "PBEsol": 2.73, "RPBE": 2.94}, "with zero-point energies": {"r²SCAN": 2.33, "r²SCAN+rVV10": 2.27, "PBEsol": 2.56, "RPBE": 2.78}}}, "agreement": "r²SCAN, r²SCAN+rVV10, PBEsol and RPBE put the static solution energy from O₂ gas from -0.04 to 0.58 eV, and differ on its sign.", "log₁₀ of the solubility in this form": {"under O₂": {"100 °C": {"r²SCAN": -5.7, "r²SCAN+rVV10": -4.9, "PBEsol": -6.7, "RPBE": -13.3}, "400 °C": {"r²SCAN": -5.3, "r²SCAN+rVV10": -4.9, "PBEsol": -5.9, "RPBE": -9.5}, "800 °C": {"r²SCAN": -5.1, "r²SCAN+rVV10": -4.8, "PBEsol": -5.4, "RPBE": -7.7}}, "under H₂O and H₂": {"100 °C": {"r²SCAN": -34.0, "r²SCAN+rVV10": -33.2, "PBEsol": -37.0, "RPBE": -40.0}, "400 °C": {"r²SCAN": -19.8, "r²SCAN+rVV10": -19.4, "PBEsol": -21.5, "RPBE": -23.2}, "800 °C": {"r²SCAN": -13.2, "r²SCAN+rVV10": -12.9, "PBEsol": -14.2, "RPBE": -15.3}}}, "r²SCAN's lowest form": {"form": "The guest lies 1.52 Å from the nearest site, which is one of Re.", "guest's nearest atoms' distances, Å": {"Re": [1.93, 1.95, 1.95, 1.95]}, "guest's Bader charge, e": -1.12, "guest's Bader volume, Å³": 7.2, "quanta of the guest's vibrations, meV": [78, 78, 100], "relaxation volume, Å³": 10.0, "strain energy of the fixed cell, eV": 0.09, "atoms around the guest (x y z from it, Å)": "Re 0.00 0.00 -1.93; Re -1.51 0.87 0.89; Re 1.51 0.87 0.89; Re 0.00 -1.74 0.89; Re 0.00 0.00 3.02; Re 2.77 0.01 -1.53; Re -2.77 0.01 -1.53; Re -1.40 2.40 -1.53; Re 1.40 2.40 -1.53; Re 1.38 -2.41 -1.53; Re -1.38 -2.41 -1.53; Re 0.00 3.22 0.70; Re 2.79 -1.61 0.70; Re -2.79 -1.61 0.70"}}, "at a vacancy": {"lone vacancy's formation energy, eV": {"r²SCAN": 3.2, "r²SCAN+rVV10": 3.37, "PBEsol": 3.47, "RPBE": 3.1}, "solution energy, with the making of the vacancy, eV": {"from O₂ gas": {"static": {"r²SCAN": 1.11, "r²SCAN+rVV10": 1.14, "PBEsol": 1.29, "RPBE": 1.5}, "with zero-point energies": {"r²SCAN": 1.15, "r²SCAN+rVV10": 1.18, "PBEsol": 1.33, "RPBE": 1.55}}, "from H₂O, leaving H₂": {"static": {"r²SCAN": 3.6, "r²SCAN+rVV10": 3.63, "PBEsol": 3.93, "RPBE": 3.87}, "with zero-point energies": {"r²SCAN": 3.38, "r²SCAN+rVV10": 3.41, "PBEsol": 3.72, "RPBE": 3.67}}}, "binding energy, eV": {"static": {"r²SCAN": 2.11, "r²SCAN+rVV10": 2.2, "PBEsol": 2.28, "RPBE": 2.17}, "with zero-point energies": {"r²SCAN": 2.15, "r²SCAN+rVV10": 2.23, "PBEsol": 2.32, "RPBE": 2.21}}, "agreement": "r²SCAN, r²SCAN+rVV10, PBEsol and RPBE put the static binding energy from 2.11 to 2.28 eV, a spread of 8% of r²SCAN's value.", "log₁₀ of the vacancies per host atom that would trap half of the guests": {"100 °C": {"r²SCAN": -29.1, "r²SCAN+rVV10": -30.3, "PBEsol": -31.4, "RPBE": -30.0}, "400 °C": {"r²SCAN": -16.3, "r²SCAN+rVV10": -17.0, "PBEsol": -17.6, "RPBE": -16.8}, "800 °C": {"r²SCAN": -10.4, "r²SCAN+rVV10": -10.8, "PBEsol": -11.2, "RPBE": -10.7}}, "log₁₀ of the solubility in this form, with vacancies in equilibrium": {"under O₂": {"100 °C": {"r²SCAN": -19.8, "r²SCAN+rVV10": -20.1, "PBEsol": -22.2, "RPBE": -25.1}, "400 °C": {"r²SCAN": -13.0, "r²SCAN+rVV10": -13.2, "PBEsol": -14.3, "RPBE": -15.9}, "800 °C": {"r²SCAN": -9.7, "r²SCAN+rVV10": -9.9, "PBEsol": -10.6, "RPBE": -11.6}}, "under H₂O and H₂": {"100 °C": {"r²SCAN": -48.1, "r²SCAN+rVV10": -48.4, "PBEsol": -52.6, "RPBE": -51.9}, "400 °C": {"r²SCAN": -27.5, "r²SCAN+rVV10": -27.7, "PBEsol": -30.0, "RPBE": -29.6}, "800 °C": {"r²SCAN": -17.8, "r²SCAN+rVV10": -17.9, "PBEsol": -19.4, "RPBE": -19.1}}}, "in r²SCAN": {"form": "The guest lies 1.1 Å from the nearest site, which is one of Re. Site with no atom of its own within 0.7 Å: Re (1.1 Å from the guest).", "guest's nearest atoms' distances, Å": {"Re": [2.01, 2.01, 2.01]}, "guest's Bader charge, e": -1.01, "guest's Bader volume, Å³": 9.2, "quanta of the guest's vibrations, meV": [57, 57, 65], "relaxation volume, Å³": -0.4, "strain energy of the fixed cell, eV": 0.0, "atoms around the guest (x y z from it, Å)": "Re 1.43 -0.82 -1.16; Re -1.43 -0.82 -1.16; Re 0.00 1.65 -1.16; Re 2.79 -0.03 1.13; Re -2.79 -0.03 1.13; Re -1.37 2.43 1.13; Re 1.37 2.43 1.13; Re 1.43 -2.40 1.13; Re -1.43 -2.40 1.13; Re 2.76 1.60 -1.08; Re -2.76 1.60 -1.08; Re 0.00 -3.19 -1.08; Re 0.00 0.00 -3.45"}}}, "run_times": ["a perfect crystal, relaxed in r²SCAN in VASP, 3 runs (2 atoms): 370 to 616 s each on 32 vCPUs (AMD EPYC).", "a perfect crystal, relaxed in PBEsol in VASP, 2 runs (2 atoms): 94 to 211 s each on 32 vCPUs (AMD EPYC, Intel Xeon).", "a perfect crystal, relaxed in RPBE in VASP, 2 runs (2 atoms): 119 to 261 s each on 32 vCPUs (AMD EPYC).", "a perfect crystal, relaxed in r²SCAN+rVV10 in VASP, 2 runs (2 atoms): 210 to 785 s each on 32 vCPUs (AMD EPYC).", "a reference gas, relaxed in r²SCAN in VASP, with its vibrations, 3 runs (2 to 3 atoms): 197 to 478 s each on 16 vCPUs (AMD EPYC).", "a reference gas, relaxed in PBEsol in VASP, with its vibrations, 3 runs (2 to 3 atoms): 195 to 297 s each on 16 vCPUs (AMD EPYC, Intel Xeon).", "a reference gas, relaxed in RPBE in VASP, with its vibrations, 3 runs (2 to 3 atoms): 90 to 297 s each on 16 vCPUs (AMD EPYC, Intel Xeon).", "a reference gas, relaxed in r²SCAN+rVV10 in VASP, with its vibrations, 3 runs (2 to 3 atoms): 550 to 1,077 s each on 16 vCPUs (AMD EPYC).", "single points in r²SCAN and r²SCAN+rVV10 in VASP, with Bader charges by critic2, and r²SCAN's levels on the fine mesh, 6 runs (95 to 97 atoms): 4,571 to 10,357 s each on 32 vCPUs (AMD EPYC, Intel Xeon).", "a PBEsol single point in VASP, on the coarse mesh, 6 runs (95 to 97 atoms): 1,039 to 1,689 s each on 16 vCPUs (AMD EPYC, Intel Xeon).", "a RPBE single point in VASP, on the coarse mesh, 6 runs (95 to 97 atoms): 1,050 to 2,097 s each on 16 vCPUs (AMD EPYC, Intel Xeon).", "a search for forms and paths with the learned potential PET-OMat-S 1.0, which only proposes structures (97 atoms): 488 s on 8 vCPUs (AMD EPYC).", "a search for forms and paths with the learned potential PET-MAD-S 1.6, which only proposes structures (97 atoms): 741 s on 8 vCPUs (AMD EPYC).", "the choice of the next runs, with any further paths from the learned potential PET-OMat-S 1.0, 4 runs: 2 s each on 4 vCPUs (AMD EPYC, Intel Xeon).", "a r²SCAN single point in VASP, to screen a proposed structure, 13 runs (96 to 97 atoms): 1,219 to 5,154 s each on 16 vCPUs (AMD EPYC, Intel Xeon).", "a r²SCAN relaxation in VASP, with the guest's force constants, 2 runs (96 to 97 atoms): 4,447 to 5,219 s each on 32 vCPUs (AMD EPYC).", "a r²SCAN search for a saddle in VASP, with the guest's force constants and a descent to its ends, 2 runs (97 atoms): 8,095 to 9,244 s each on 32 vCPUs (AMD EPYC).", "PBEsol single points in VASP, with and without spin, 3 runs (96 to 97 atoms): 2,859 to 5,593 s each on 16 vCPUs (AMD EPYC).", "a search for single sites' forms with the learned potential PET-MAD-S 1.6, which only proposes structures (95 atoms): 303 s on 4 vCPUs (AMD EPYC).", "a search for single sites' forms with the learned potential PET-OMat-S 1.0, which only proposes structures (95 atoms): 158 s on 4 vCPUs (AMD EPYC).", "a r²SCAN relaxation in VASP (95 atoms): 2,554 s on 32 vCPUs (Intel Xeon).", "a search for the guest's forms at a vacancy with the learned potential PET-OMat-S 1.0, which only proposes structures (96 atoms): 126 s on 8 vCPUs (AMD EPYC).", "a search for the guest's forms at a vacancy with the learned potential PET-MAD-S 1.6, which only proposes structures (96 atoms): 138 s on 8 vCPUs (Intel Xeon)."]}